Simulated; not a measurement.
{"material": "Pm-3m BaZrO₃(110) on F-43m ZnTe(110)", "family": "junctions of semiconductors and insulators", "design": {"substrate": "ZnTe", "film": "BaZrO3", "fit": 1}, "method": "One abrupt interface between two stoichiometric slabs in vacuum, at 0 K, with the film strained to the substrate. Indices are on the axes of each space group's standard setting. Each crystal was relaxed beforehand in r²SCAN+rVV10 in VASP. The learned potential PET-MAD ranked its faces and endings, and with D3 chose the arrangement, and but for magnetic metals and some other magnets set the film's thinning and inner displacements and each slab's far face, which DFT holds as they are. r²SCAN+rVV10 in our DFT code (PAW, 480 eV, dipole correction) relaxed up to 6 Å on each side of the interface, and the same atoms of each slab alone, for up to three pairs of endings. The values are those of the pair with the highest work of separation less the cost of its two cuts, which is the potential's less what the bare slabs gain in DFT. Band edges are those of the unstrained bulk crystals in HSE06, plus any spin–orbit shift from r²SCAN in VASP, lined up by the atoms' potentials in each slab's middle, and followed to the interface along any field there.", "check_against_measurements": {"summary": "The valence offsets were compared with published measurements on 103 pairs, whatever face was measured, and the conduction offsets on 40, many of them derived from measured gaps. They were 0.91 and 0.93 eV off (root mean square). Half of the valence offsets were within 0.38 eV, but 19 missed by over 1 eV, and the worst by 3.9 eV. Sorted afterwards, those with a face that is said to be made neutral by a partly filled plane, or with a warning of a field, did no better than predicting no change, and those with a gap of over 6 eV were about 1.2 eV off. The work and the dipole are unchecked. About a fifth of the library was added after this comparison: most of its magnets, ordered alloys and semimetals, every crystal of over 24 atoms, and those with Pr, Nd or a noble gas.", "properties": {"valence offset": {"bar": "missed, with a mean error in a change of 0.92 eV, against a bar of 0.35 and 1.76 for predicting no change", "least_change_taken_as_resolved": "0.95 eV"}, "conduction offset": {"bar": "missed, with a mean error in a change of 0.70 eV, against a bar of 0.35 and 1.42 for predicting no change", "least_change_taken_as_resolved": "0.95 eV"}}}, "known_limit": "Our DFT code often warns that a k-mesh, which is shifted off Γ, lacks the crystal's symmetry. For 107 bulk crystals with that warning, the HSE06 gaps were within 0.1 eV of VASP's. Its effect on the slabs is untested.", "warnings": ["Nothing tests how far the two crystals would react in time, or whether this interface could be grown. Other faces, endings or oxygen contents can give very different values."], "caution": "Some of these results are doubtful; see the notes after them.", "substrate": {"formula": "ZnTe", "space_group": "F-43m", "lattice_lengths_A": [6.085, 6.085, 6.085], "face": "(110)", "cells_in_the_ending": 1, "outer_planes_before_relaxing": "ZnTe, ZnTe at 2.2 Å", "on_the_relaxed_bare_face": "each element's outermost atom lies at a depth of 0.0 Å for Te and 0.7 Å for Zn", "hse06_gap_eV": 2.03, "r2scan_rvv10_gap_without_spin_orbit_coupling_eV": 1.83, "spin_orbit_coupling_included": true, "bare_ionisation_energy_eV": 5.37, "bare_electron_affinity_eV": 3.34}, "film": {"formula": "BaZrO3", "space_group": "Pm-3m", "lattice_lengths_A": [4.195, 4.195, 4.195], "face": "(110)", "cells_in_the_ending": 1, "outer_planes_before_relaxing": "O, BaZrO at 1.5 Å, O₂ at 3.0 Å (the cut goes through a plane of O₂, and leaves it partly filled, with O)", "on_the_relaxed_bare_face": "each element's outermost atom lies at a depth of 0.0 Å for O, 1.0 Å for Ba and 1.1 Å for Zr", "note": "The lattice lengths are the unstrained crystal's, and the bare levels the strained film's.", "hse06_gap_eV": 4.68, "r2scan_rvv10_gap_without_spin_orbit_coupling_eV": 3.74, "spin_orbit_coupling_included": true, "bare_ionisation_energy_eV": 6.94, "bare_electron_affinity_eV": 2.26}, "fit": "1 cell of BaZrO₃(110) on 1 of ZnTe(110), with [001] along [1-10], in 26.2 Å² and 53 atoms; the film is strained by +2.6% and +2.6% in the plane and −1.5% along its normal", "values": {"valence_offset_eV": -3.23, "conduction_offset_eV": -0.58, "work_of_separation_J_per_m2": 1.07, "shortest_distance_across_A": 1.96, "interface_dipole_eV": -1.66, "alignment": "staggered (type II), with the lower conduction edge in BaZrO₃ and the higher valence edge in ZnTe"}, "standard_errors": {}, "definitions": {"valence_offset_eV": "The film's valence edge less the substrate's.", "conduction_offset_eV": "The film's conduction edge less the substrate's.", "work_of_separation_J_per_m2": "The energy to part the interface into two relaxed slabs, with the film still strained.", "shortest_distance_across_A": "The shortest distance between an atom of the substrate and one of the film.", "interface_dipole_eV": "How far joining raises the film's levels against the substrate's, from where a common vacuum level puts them."}, "search": ["the learned potential PET-MAD, with D3's dispersion, relaxed 32 placings, and has a work of separation of 1.08 J/m² for this one", "ZnTe ends, before relaxing and in one cell of its face, in ZnTe, ZnTe at 2.2 Å", "BaZrO₃ ends, before relaxing and in one cell of its face, in O, BaZrO at 1.5 Å, O₂ at 3.0 Å (the cut goes through a plane of O₂, and leaves it partly filled, with O)"], "other_endings": [], "bonding": "shortest distance across 1.96 Å (O–Zn, the film's atom first); contacts within 1.17 times their covalent radii and 0.7 Å of both atoms' shortest: O–Zn 3.8 per nm² at 1.96 Å, Ba–Te 3.8 per nm² at 3.54 Å", "structure": {"cell_A": [[4.303, 0.0, 0.0], [0.0, 6.085, 0.0], [0.0, 0.0, 51.84]], "symbols": "Zn Te Zn Te Zn Te Zn Te Zn Te Zn Te Zn Te Zn Te Zn Te O Ba Zr O O O Ba Zr O O O Ba Zr O O O Ba Zr O O O Ba Zr O O O Ba Zr O O O Ba Zr O O", "substrate_atoms": 18, "positions_from_the_learned_potential_A": [[4.3, 5.62, 7.25], [2.15, 4.4, 6.52], [2.15, 3.06, 8.78], [4.3, 1.53, 8.89], [0.0, 6.07, 11.04], [2.15, 4.55, 10.99], [2.15, 3.04, 13.16], [0.0, 1.52, 13.16], [0.0, 0.0, 15.31], [2.15, 4.56, 15.31], [2.15, 3.04, 17.46], [0.0, 1.52, 17.46], [4.3, 6.08, 19.61], [2.15, 4.57, 19.6], [2.15, 3.06, 21.76], [4.3, 1.53, 21.74], [4.29, 6.08, 23.84], [2.14, 4.48, 23.94], [4.29, 1.11, 45.32], [2.14, 2.37, 44.36], [4.29, 5.62, 44.23], [2.14, 5.28, 44.28], [4.29, 3.65, 43.03], [4.29, 0.61, 42.6], [2.14, 5.41, 41.33], [4.29, 2.4, 41.39], [2.14, 2.36, 41.38], [4.29, 0.84, 39.91], [4.29, 3.89, 39.91], [2.14, 2.36, 38.45], [4.29, 5.41, 38.45], [2.14, 5.41, 38.45], [4.29, 3.89, 36.99], [4.29, 0.84, 36.99], [2.14, 5.41, 35.53], [4.29, 2.36, 35.53], [2.14, 2.36, 35.53], [4.29, 0.84, 34.07], [4.29, 3.89, 34.07], [2.14, 2.36, 32.61], [4.29, 5.41, 32.61], [2.14, 5.41, 32.61], [4.29, 3.89, 31.15], [4.29, 0.84, 31.15], [2.13, 5.46, 29.77], [4.29, 2.38, 29.68], [2.14, 2.35, 29.69], [4.29, 0.64, 28.43], [4.3, 3.58, 27.96], [2.13, 2.2, 26.65], [4.27, 5.46, 26.92], [2.15, 5.41, 27.08], [4.3, 0.87, 25.59]], "relaxed_positions_A": [[4.3, 5.62, 7.25], [2.15, 4.4, 6.52], [2.15, 3.06, 8.78], [4.3, 1.53, 8.89], [0.0, 6.07, 11.04], [2.15, 4.55, 10.99], [2.15, 3.04, 13.16], [0.0, 1.52, 13.16], [0.0, 0.0, 15.31], [2.15, 4.56, 15.31], [2.15, 3.04, 17.46], [0.0, 1.52, 17.46], [4.3, 6.08, 19.61], [2.15, 4.56, 19.6], [2.15, 3.06, 21.76], [4.3, 1.53, 21.74], [4.3, 6.08, 23.84], [2.15, 4.48, 23.95], [4.29, 1.14, 45.33], [2.14, 2.4, 44.37], [4.29, 5.65, 44.24], [2.14, 5.3, 44.29], [4.29, 3.67, 43.04], [4.29, 0.64, 42.61], [2.14, 5.44, 41.34], [4.29, 2.42, 41.4], [2.14, 2.39, 41.4], [4.29, 0.87, 39.92], [4.29, 3.91, 39.92], [2.14, 2.39, 38.46], [4.29, 5.43, 38.46], [2.14, 5.43, 38.46], [4.29, 3.91, 37.0], [4.29, 0.87, 37.0], [2.14, 5.43, 35.54], [4.29, 2.39, 35.54], [2.14, 2.39, 35.54], [4.29, 0.87, 34.08], [4.29, 3.91, 34.08], [2.14, 2.39, 32.62], [4.29, 5.43, 32.62], [2.14, 5.43, 32.62], [4.29, 3.91, 31.16], [4.29, 0.87, 31.16], [2.14, 5.48, 29.79], [4.29, 2.4, 29.68], [2.14, 2.38, 29.72], [4.29, 0.65, 28.45], [4.29, 3.57, 27.96], [2.13, 2.19, 26.65], [4.28, 5.47, 26.95], [2.14, 5.42, 27.13], [4.29, 0.86, 25.6]], "largest_force_eV_per_A": 0.043}, "notes_on_the_results": {"warnings": ["In the slab of BaZrO₃, the elements' potentials have shifted from the bulk's by amounts that differ by 0.25 eV, and their mean places its edges.", "BaZrO₃'s bare levels, and so the dipole, are those of its partly filled plane, and may be far from a real surface's. So may the line-up, where the crystals hardly bond."]}, "run_times": ["structure search with the learned potential PET-MAD and D3 (53 atoms): 137 s on 16 vCPUs (AMD EPYC).", "r²SCAN+rVV10 potentials and edges of a bulk crystal in our DFT code, 2 runs (2 to 5 atoms): 4 to 5 s each on 16 vCPUs (AMD EPYC).", "HSE06 band edges of a bulk crystal in our DFT code, 2 runs (2 to 5 atoms): 5 to 26 s each on 16 vCPUs (AMD EPYC, Intel Xeon).", "r²SCAN+rVV10 relaxation of a slab in our DFT code, 3 runs (18 to 53 atoms): 17 to 156 s each on 16 vCPUs (AMD EPYC).", "r²SCAN+rVV10 single point of a slab in our DFT code, 3 runs (18 to 53 atoms): 10 to 163 s each on 16 vCPUs (AMD EPYC, Intel Xeon)."]}